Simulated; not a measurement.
{"series": "Substitutional Ir at the 1/2⟨110⟩ 60° dislocation in fcc elements", "what_changes": "the host", "about": "These values are gathered from the members' own records, and the series may have further members that aren't given here. A pair of members is compared in the methods that have both. The methods disagree on it if two put it in opposite orders, each by more than any stated margin, and it's otherwise too close to tell if one is within that margin. Signs are counted likewise. A percentage is null where the mean size is within the margin. Agreement between methods doesn't show that they're right.", "quantities": [{"quantity": "the binding energy at the best place found, in eV (positive for attraction)", "methods_and_checks": ["Plane-wave PAW DFT, on periodic arrays of dislocations 1 to 4 nm apart. PBEsol relaxed the structures, or RPBE those of Fe, Co and Ni, and the other methods are single points. This kind of calculation narrowly missed its check against measurements. r²SCAN gave 9 of 13 bindings within a factor of 1.5 (median error 18%), while H in Al, N in Fe, O in Ta and Ag in Al were 36 to 70% too weak. Differences between like cases had 13 of 16 signs right, but a median error of 53%, where 50% was allowed. That covers only the hosts Al, Fe, Ni, Cu, Ag, Ta and W."], "members": [{"member": "Al", "PBEsol": 0.31, "r²SCAN": 0.29, "RPBE": 0.31}, {"member": "Cu", "PBEsol": 0.08, "r²SCAN": 0.07, "RPBE": 0.02}, {"member": "Rh", "PBEsol": 0.03, "r²SCAN": 0.02, "RPBE": 0.01}, {"member": "Pt", "note": "Its record lists doubts.", "PBEsol": 0.0, "r²SCAN": 0.02, "RPBE": 0.02}, {"member": "Au", "PBEsol": 0.04, "r²SCAN": 0.06, "RPBE": 0.07}], "agreement": {"margin": 0.03, "all methods": {"on_each_member's_sign": {"agree": 2, "disagree": 0, "too_close_to_tell": 3}, "on_each_pair's_order": {"agree": 5, "disagree": 1, "too_close_to_tell": 4}}, "r²SCAN against PBEsol": {"on_each_member's_sign": {"agree": 3, "disagree": 0, "too_close_to_tell": 2}, "on_each_pair's_order": {"agree": 7, "disagree": 0, "too_close_to_tell": 3}, "mean_difference": 0.0, "mean_absolute_difference_as_percent_of_the_mean_size": 17.4, "mean_absolute_difference_in_changes_between_members_as_percent_of_their_mean_size": 16.4}, "RPBE against PBEsol": {"on_each_member's_sign": {"agree": 2, "disagree": 0, "too_close_to_tell": 3}, "on_each_pair's_order": {"agree": 5, "disagree": 1, "too_close_to_tell": 4}, "mean_difference": -0.006, "mean_absolute_difference_as_percent_of_the_mean_size": 28.3, "mean_absolute_difference_in_changes_between_members_as_percent_of_their_mean_size": 32.8}}}]}